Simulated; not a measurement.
{"title": "Diffusion of I through IrO₂, as an interstitial", "series": ["I in conducting borides, oxides and phosphides, between the sites", "Light impurities in IrO₂, between the sites"], "method": "Plane-wave PAW DFT in VASP 6.6.1, in a neutral periodic cell of the ideal crystal, of fixed size, with no spin–orbit coupling. The supercells have no spin, though PBEsol tested the guest's main structures for a moment. The learned potentials PET-MAD-S 1.6 and PET-OMat-S 1.0 proposed structures and shaped the optimiser's steps, and give none of the values. r²SCAN relaxed them with quicker settings: a coarse 2×2×2 k-mesh, a smearing of 0.2 eV, a cutoff of 400 eV, and softer PAW datasets, some with fewer semicore shells. Those also gave the guest's force constants, by central differences with the host held still. Its final energies are single points at 500 eV, with the recommended or harder datasets, on a 5×5×5 mesh in the coarse mesh's density (Harris's energy), extrapolated from a smearing of 0.1 eV to none. For those each structure was given any symmetry that it had within 0.1 Å, and stretched to those datasets' lattice, which was relaxed at 800 eV. r²SCAN+rVV10, PBEsol and RPBE gave single points at those structures on the coarse mesh, stretched to each one's own lattice (for r²SCAN+rVV10 only to first order, by the pressure), and take r²SCAN's correction for the mesh and its force constants. Each relaxed its own gases and elements.", "search": "Between them the potentials found 24 forms and tried 82 paths. r²SCAN's runs on those that could matter numbered 23 for single points, 4 for relaxations and 6 for searches for saddles. Each new saddle that converged was followed down to its ends. Twenty random cases were searched again, harder and from another seed but with the same potentials. They gave no path that was over 0.02 eV (1%) lower. The guest may push out a host atom that stays near, but the crystal has no other defect. In a real film, grain boundaries are often much faster than the lattice.", "definitions": "A migration barrier is the highest saddle of the lowest path found on which the guest can travel without end in those directions, over its lowest form. Directions are on the conventional cell's three axes. The diffusivity is a lone interstitial's, from harmonic transition-state theory for each hop found, summed over the crystal's network of them. It counts only the guest's own vibrations, and leaves out the host's, tunnelling, recrossing, expansion, melting and changes of phase. The theory fails where a barrier is under a few kT, and an error of 0.1 eV is 0.75 decades at 400 °C. The activation energy and D₀ are those of the tangent to ln D against 1/kT. The permeability is the interstitials' steady flux times a film's thickness, with 1 bar of each named gas on one side and no guest on the other. It assumes a dilute solution, surfaces in equilibrium with the gases, and that no compound of the guest forms, so under a reactive gas it's only a coefficient, to be scaled down to the guest's real activity. A relaxation volume is the defect's swelling of the crystal at a fixed shape: the rise in the cell's pressure times its volume, over the bulk modulus for an even scaling of the perfect crystal. A free crystal's can differ much where the crystal is anisotropic or its atoms shift under pressure, and a small one even in sign. The strain energy is roughly what the even swelling would release, and hasn't been taken off.", "known_errors": "We found no sound measurement for this sort of guest and host, so these values are unchecked. In tests, a still finer mesh moved barriers by up to 0.04 eV (3%) in eight cases, harder datasets at 600 eV by up to 0.01 eV (1%) in six, and a self-consistent density by as much in five. The fine mesh's own correction can be 0.2 eV (about 10%), so the path that the coarse one chose may not be quite the lowest. The cell's size wasn't tested. Relaxation volumes come from the coarse mesh, and were up to 12% off for five interstitials, and probably about 20% for copper's vacancy, though one doubtful test gave 50%. A hop that seemed to lie well under the highest had only one single point, which can miss its top.", "doubts": ["Some of these results are doubtful; see the notes after them."], "host": {"name": "IrO₂", "structure": "rutile", "space_group": "P4_2/mnm (136)", "r²SCAN lattice constants, Å": [4.505, 4.505, 3.177], "r²SCAN bulk modulus, under a uniform stretch with no relaxation, GPa": 307, "supercell": "144 sites, about 13 Å or more from their images", "formation energy, eV per atom": {"r²SCAN": -0.89, "r²SCAN+rVV10": -0.94, "PBEsol": -0.85, "RPBE": -0.58}, "r²SCAN mean Bader charges, e": {"Ir": 1.75, "O": -0.87}}, "traps": "In r²SCAN, the Ir vacancy binds this guest by 8.53 eV. In r²SCAN, the O vacancy binds this guest by 4.74 eV. With vacancies in equilibrium, r²SCAN has at most about 10^-34 of the guests as interstitials at 400 °C. So a measured diffusivity would be that much lower, unless the guest moves faster with vacancies, which wasn't calculated. Such traps lower the effective diffusivity, but not the steady permeation by interstitials.", "values": {"migration barrier along [0 0 1], eV": {"static": {"r²SCAN": 0.29, "r²SCAN+rVV10": 0.11, "PBEsol": -0.14, "RPBE": 0.38}, "with zero-point energies": {"r²SCAN": 0.27, "r²SCAN+rVV10": 0.1, "PBEsol": -0.15, "RPBE": 0.37}}, "migration barrier in all three dimensions, eV": {"static": {"r²SCAN": 1.67, "r²SCAN+rVV10": 1.57, "PBEsol": 1.2, "RPBE": 1.53}, "with zero-point energies": {"r²SCAN": 1.65, "r²SCAN+rVV10": 1.55, "PBEsol": 1.18, "RPBE": 1.51}}, "agreement": "r²SCAN, r²SCAN+rVV10, PBEsol and RPBE put the lowest static barrier from -0.14 to 0.38 eV, a spread of 179% of r²SCAN's value, and differ on its sign. Only r²SCAN is at its own minimum and saddle, which may explain part of that.", "diffusivity in the fastest direction": {"direction, in r²SCAN at 400 °C": "along [0 0 1]", "log₁₀ D, with D in m²/s": {"100 °C": {"r²SCAN": -10.8, "r²SCAN+rVV10": -8.5, "RPBE": -12.1}, "400 °C": {"r²SCAN": -9.1, "r²SCAN+rVV10": -7.8, "RPBE": -9.8}, "800 °C": {"r²SCAN": -8.3, "r²SCAN+rVV10": -7.5, "RPBE": -8.8}}, "activation energy at 400 °C, eV": {"r²SCAN": 0.28, "r²SCAN+rVV10": 0.11, "RPBE": 0.38}, "log₁₀ D₀ at 400 °C, with D₀ in m²/s": {"r²SCAN": -7.0, "r²SCAN+rVV10": -7.0, "RPBE": -7.0}}, "diffusivity in the slowest direction": {"direction, in r²SCAN at 400 °C": "within the (0 0 1) plane", "log₁₀ D, with D in m²/s": {"100 °C": {"r²SCAN": -29.1, "r²SCAN+rVV10": -27.6, "PBEsol": -22.7, "RPBE": -27.1}, "400 °C": {"r²SCAN": -19.0, "r²SCAN+rVV10": -18.2, "PBEsol": -15.5, "RPBE": -17.9}, "800 °C": {"r²SCAN": -14.3, "r²SCAN+rVV10": -13.8, "PBEsol": -12.1, "RPBE": -13.7}}, "activation energy at 400 °C, eV": {"r²SCAN": 1.67, "r²SCAN+rVV10": 1.56, "PBEsol": 1.2, "RPBE": 1.53}, "log₁₀ D₀ at 400 °C, with D₀ in m²/s": {"r²SCAN": -6.5, "r²SCAN+rVV10": -6.5, "PBEsol": -6.5, "RPBE": -6.5}}, "log₁₀ of the permeability in the fastest direction, in atoms m⁻¹ s⁻¹": {"under I₂": {"100 °C": {"r²SCAN": -104.0, "r²SCAN+rVV10": -98.8, "RPBE": -103.6}, "400 °C": {"r²SCAN": -50.2, "r²SCAN+rVV10": -47.3, "RPBE": -50.0}, "800 °C": {"r²SCAN": -25.2, "r²SCAN+rVV10": -23.4, "RPBE": -25.1}}, "under HI and H₂": {"100 °C": {"r²SCAN": -105.7, "r²SCAN+rVV10": -100.3, "RPBE": -104.8}, "400 °C": {"r²SCAN": -51.3, "r²SCAN+rVV10": -48.4, "RPBE": -50.9}, "800 °C": {"r²SCAN": -26.1, "r²SCAN+rVV10": -24.2, "RPBE": -25.8}}}}, "the lowest form, in r²SCAN": {"form": "The guest lies 1.17 Å from the nearest site, which is one of Ir. Site with no atom of its own within 0.7 Å: Ir (1.2 Å from the guest). An atom of Ir (2.3 Å from the guest) lies off the sites, or shares one.", "guest's nearest atoms' distances, Å": {"O": [1.96, 1.97, 1.97], "Ir": [2.35]}, "guest's Bader charge, e": 1.92, "guest's Bader volume, Å³": 14.1, "quanta of the guest's vibrations, meV": [23, 29, 31], "relaxation volume, Å³": 25.0, "strain energy of the fixed cell, eV": 0.39, "atoms around the guest (x y z from it, Å)": "O -0.16 -1.96 0.00; O 0.18 0.67 -1.85; O 0.18 0.67 1.85; Ir 2.25 -0.66 0.00; O -2.23 1.37 0.00; O 2.49 1.28 0.00; O -0.29 2.89 0.00; Ir -1.21 2.12 -1.65; Ir -1.21 2.12 1.65; O 2.22 -1.06 -1.89; O 2.22 -1.06 1.89; O -2.48 -1.08 -1.58; O -2.48 -1.08 1.58; Ir -1.15 -2.57 -1.63; Ir -1.15 -2.57 1.63; Ir -3.40 -0.22 0.00"}, "the highest saddle for travel along [0 0 1], in r²SCAN": {"on a hop in which": "the guest moves 1.59 Å", "form": "The guest lies 1.64 Å from the nearest site, which is one of O.", "guest's nearest atoms' distances, Å": {"O": [2.21, 2.21, 2.58, 2.58, 2.58, 2.58], "Ir": [2.49, 2.49, 2.78, 2.78, 2.78, 2.78]}, "guest's Bader charge, e": 1.18, "guest's Bader volume, Å³": 15.4, "quanta of the guest's vibrations across the path, meV": [20, 30], "relaxation volume, Å³": 15.1, "strain energy of the fixed cell, eV": 0.14, "atoms around the guest (x y z from it, Å)": "O 1.77 1.33 0.00; O -1.77 -1.33 0.00; Ir -0.04 2.49 0.00; Ir 0.04 -2.49 0.00; O 1.07 -1.68 -1.64; O -1.07 1.68 -1.64; O -1.07 1.68 1.64; O 1.07 -1.68 1.64; Ir 2.28 0.04 -1.60; Ir -2.28 -0.04 -1.60; Ir -2.28 -0.04 1.60; Ir 2.28 0.04 1.60; O -3.14 0.82 0.00; O 3.14 -0.82 0.00"}, "the highest saddle for travel in all three dimensions, in r²SCAN": {"on a hop in which": "the guest moves 1.39 Å and an atom of Ir moves 1.07 Å", "form": "The guest lies 1.5 Å from the nearest site, which is one of O.", "guest's nearest atoms' distances, Å": {"O": [2.07, 2.25, 2.4, 2.56, 2.67], "Ir": [2.37, 2.54]}, "guest's Bader charge, e": 1.33, "guest's Bader volume, Å³": 15.5, "quanta of the guest's vibrations across the path, meV": [16, 25], "relaxation volume, Å³": 19.7, "strain energy of the fixed cell, eV": 0.24, "atoms around the guest (x y z from it, Å)": "O 1.15 1.14 -1.29; O 0.76 -2.00 0.70; Ir 2.23 -0.46 0.66; O -1.70 1.56 0.64; Ir -0.57 2.24 -1.04; O -2.04 -1.17 -1.01; O 0.97 0.77 2.36; Ir -0.42 -2.49 -0.99; Ir -2.80 -0.17 0.62; O -1.85 -1.04 2.20; O 0.43 -1.55 -2.60; O 0.34 3.02 0.61; O 2.71 -1.00 -1.16; Ir -0.49 2.13 2.23; O -1.41 1.27 -2.60; Ir 1.82 -0.12 -2.68; Ir -0.44 -2.49 2.24"}, "path": {"about": "These hops can be repeated without end, with any steps between forms that differ by under 0.35 Å, which are taken to have no barrier and aren't listed. Energies here are r²SCAN's with the quicker settings, which can be 0.1 eV or more off, over form A, which is the lowest. A form with no energy wasn't fully relaxed in DFT, and its shape may be a learned potential's. A is in none of these hops, so the barrier includes their forms' height over it, and reaching them from A may cost more.", "forms": {"A": {"energy, eV": 0.0, "form": "The guest lies 1.17 Å from the nearest site, which is one of Ir. Site with no atom of its own within 0.7 Å: Ir (1.2 Å from the guest). An atom of Ir (2.3 Å from the guest) lies off the sites, or shares one.", "guest's nearest atoms' distances, Å": {"O": [1.96, 1.97, 1.97], "Ir": [2.35]}}, "B": {"energy, eV": 0.22, "form": "The guest lies 1.82 Å from the nearest site, which is one of O.", "guest's nearest atoms' distances, Å": {"O": [2.31, 2.31, 2.31, 2.31, 2.95, 2.95, 2.95, 2.95], "Ir": [2.53, 2.53, 2.53, 2.53]}}}, "hops": [{"from": "B", "to": "B", "in which": "the guest moves 1.59 Å", "top, eV": 0.32}]}, "notes_on_the_results": {"doubts": ["The fixed cell holds 0.39 eV of strain with the lowest interstitial, and in a larger one its energy would probably be lower by half of that or more.", "In at least one method the saddle hardly lies above the resting form, or lies below it, so that method's barrier is too small to resolve at these structures."]}, "run_times": ["a perfect crystal, relaxed in r²SCAN in VASP, 3 runs (1 to 6 atoms): 86 to 685 s each on 32 vCPUs (AMD EPYC, Intel Xeon).", "a perfect crystal, relaxed in PBEsol in VASP, 2 runs (1 to 6 atoms): 42 to 514 s each on 32 vCPUs (AMD EPYC).", "a perfect crystal, relaxed in RPBE in VASP, 2 runs (1 to 6 atoms): 52 to 470 s each on 32 vCPUs (AMD EPYC).", "a perfect crystal, relaxed in r²SCAN+rVV10 in VASP, 2 runs (1 to 6 atoms): 92 to 683 s each on 32 vCPUs (AMD EPYC).", "a reference gas, relaxed in r²SCAN in VASP, with its vibrations, 4 runs (2 atoms): 191 to 478 s each on 16 vCPUs (AMD EPYC, Intel Xeon).", "a reference gas, relaxed in PBEsol in VASP, with its vibrations, 4 runs (2 atoms): 65 to 297 s each on 16 vCPUs (AMD EPYC).", "a reference gas, relaxed in RPBE in VASP, with its vibrations, 4 runs (2 atoms): 65 to 297 s each on 16 vCPUs (AMD EPYC).", "a reference gas, relaxed in r²SCAN+rVV10 in VASP, with its vibrations, 4 runs (2 atoms): 435 to 1,077 s each on 16 vCPUs (AMD EPYC, Intel Xeon).", "single points in r²SCAN and r²SCAN+rVV10 in VASP, with Bader charges by critic2, and r²SCAN's levels on the fine mesh, 5 runs (144 to 145 atoms): 7,407 to 11,236 s each on 32 vCPUs (AMD EPYC, Intel Xeon).", "a PBEsol single point in VASP, on the coarse mesh, 5 runs (144 to 145 atoms): 1,099 to 1,620 s each on 16 vCPUs (AMD EPYC, Intel Xeon).", "a RPBE single point in VASP, on the coarse mesh, 5 runs (144 to 145 atoms): 1,484 to 1,650 s each on 16 vCPUs (AMD EPYC, Intel Xeon).", "a search for forms and paths with the learned potential PET-MAD-S 1.6, which only proposes structures (145 atoms): 1,510 s on 8 vCPUs (Intel Xeon).", "a search for forms and paths with the learned potential PET-OMat-S 1.0, which only proposes structures (145 atoms): 897 s on 8 vCPUs (AMD EPYC).", "the choice of the next runs, with any further paths from the learned potential PET-MAD-S 1.6, 6 runs: 2 to 238 s each on 4 vCPUs (AMD EPYC).", "a r²SCAN single point in VASP, to screen a proposed structure, 23 runs (145 atoms): 962 to 5,086 s each on 16 vCPUs (AMD EPYC, Intel Xeon).", "a r²SCAN relaxation in VASP, with the guest's force constants, 4 runs (145 atoms): 2,407 to 6,273 s each on 32 vCPUs (AMD EPYC, Intel Xeon).", "a r²SCAN search for a saddle in VASP, with the guest's force constants and a descent to its ends, 6 runs (145 atoms): 1,634 to 12,065 s each on 32 vCPUs (AMD EPYC, Intel Xeon).", "PBEsol single points in VASP, with and without spin, 2 runs (145 atoms): 2,749 to 3,399 s each on 16 vCPUs (AMD EPYC, Intel Xeon)."]}